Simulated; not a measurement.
{"series": "Core-level shifts of the host's atoms around a guest on a site of Si next to an interstitial Na in silicon", "what_changes": "the guest and the charge, and with them at times the shape or the kind of site", "about": "These values are gathered from the members' own records, and the series may have further members that aren't given here. A pair of members is compared in the methods that have both. The methods disagree on it if two put it in opposite orders, each by more than any stated margin, and it's otherwise too close to tell if one is within that margin. Signs are counted likewise. A percentage is null where the mean size is within the margin. Agreement between methods doesn't show that they're right.", "quantities": [{"quantity": "the Si 2p shift of the defect's own Si, or else of the one whose bonds it changes most, or if our count of bonds finds none, of the one within 5.5 Å that has the largest initial-state shift, against its own site in the perfect crystal (or, if it's on none, the mean of the sites), in eV", "methods_and_checks": ["Each is a ΔSCF shift in VASP, with a whole core hole, on r²SCAN's structure in a cell of 216 sites, and is positive for a higher binding energy. A small v is a vacancy. This method missed its lab check: r²SCAN's shifts of hosts' atoms were a mean 56% off those measured for the same bonds at surfaces, at interfaces and in films, mostly too large at charged defects and too small at neutral ones, and its shifts of guests were 89% off. That of Si–H in silicon had the wrong sign, and no metal's line was checked. In our tests on a few gas molecules, the frozen core of this PAW file for Si made Si 2p shifts about 10% larger than all-electron ΔSCF's in PySCF with bonds to F or Cl, and about 20% with bonds to O. With one k-point, atoms that should be alike beside a deep defect in silicon can differ in their places and shifts, and the most shifted of them is the one given. "], "members": [{"member": "Al_Si–Na_i(0)", "note": "The Si is on or near a site of its own, 2.5 Å from the nearest part of the defect, and has 3 Si at 2.34 to 2.41 Å, 1 Al at 2.50 Å and 1 Na at 2.77 Å.", "r²SCAN": -0.42, "HSE06": -0.42, "PBEsol": -0.38}, {"member": "Au_Si–Na_i(-2)", "note": "The Si is on or near a site of its own, 2.4 Å from the nearest part of the defect, and has 3 Si at 2.32 to 2.40 Å, 1 Au at 2.44 Å and 1 Na at 2.76 Å.", "r²SCAN": -1.18, "HSE06": -1.21, "PBEsol": -1.06}, {"member": "B_Si–Na_i(0)", "note": "The Si is on or near a site of its own, 2.2 Å from the nearest part of the defect, and has 1 B at 2.18 Å, 3 Si at 2.36 to 2.49 Å and 1 Na at 2.67 Å.", "r²SCAN": 0.07, "HSE06": 0.08, "PBEsol": 0.08}, {"member": "Ga_Si–Na_i(0)", "note": "The Si is on or near a site of its own, 2.5 Å from the nearest part of the defect, and has 3 Si at 2.34 to 2.42 Å, 1 Ga at 2.47 Å and 1 Na at 2.76 Å. Another Si's initial-state shift in r²SCAN is the other way, +0.21 eV against this one's -0.27.", "r²SCAN": -0.32, "HSE06": -0.33, "PBEsol": -0.28}, {"member": "Ge_Si–Na_i(+1)", "note": "The Si is on or near a site of its own, 2.5 Å from the nearest part of the defect, and has 3 Si at 2.35 to 2.43 Å, 1 Ge at 2.48 Å and 1 Na at 2.79 Å.", "r²SCAN": 0.4, "HSE06": 0.41, "PBEsol": 0.38}, {"member": "In_Si–Na_i(0)", "note": "The Si is on or near a site of its own, 2.6 Å from the nearest part of the defect, and has 3 Si at 2.33 to 2.40 Å, 1 In at 2.61 Å and 1 Na at 2.81 Å.", "r²SCAN": -0.44, "HSE06": -0.44, "PBEsol": -0.39}, {"member": "Pt_Si–Na_i(+1)", "note": "The Si is on or near a site of its own, 2.4 Å from the nearest part of the defect, and has 3 Si at 2.30 to 2.51 Å, 1 Pt at 2.39 Å and 1 Na at 2.58 Å. In the search for starts, another spin was too close to this closed shell to tell which is lower. With the hole the far atoms feel only part of the charge that they do of a hole in the perfect crystal (66% in r²SCAN and 61% in PBEsol). So some charge may have fallen towards that hole, or another final state may lie close by, and this shift is less sure.", "r²SCAN": 0.4, "HSE06": 0.48, "PBEsol": 0.37}, {"member": "Pt_Si–Na_i(-1)", "note": "The Si is on or near a site of its own, 2.4 Å from the nearest part of the defect, and has 3 Si at 2.28 to 2.48 Å, 1 Pt at 2.36 Å and 1 Na at 2.54 Å. In the search for starts, another spin was too close to this closed shell to tell which is lower.", "r²SCAN": -0.55, "HSE06": -0.54, "PBEsol": -0.49}, {"member": "Sn_Si–Na_i(+1)", "note": "The Si is on or near a site of its own, 2.5 Å from the nearest part of the defect, and has 3 Si at 2.31 to 2.42 Å, 1 Na at 2.54 Å and 1 Sn at 2.62 Å.", "r²SCAN": 0.33, "HSE06": 0.35, "PBEsol": 0.32}, {"member": "Zn_Si–Na_i(-1)", "note": "The Si is on or near a site of its own, 2.4 Å from the nearest part of the defect, and has 3 Si at 2.33 to 2.41 Å, 1 Zn at 2.45 Å and 1 Na at 2.72 Å.", "r²SCAN": -0.91, "HSE06": -0.92, "PBEsol": -0.81}], "agreement": {"margin": 0.1, "all methods": {"on_each_member's_sign": {"agree": 9, "disagree": 0, "too_close_to_tell": 1}, "on_each_pair's_order": {"agree": 39, "disagree": 0, "too_close_to_tell": 6}}, "HSE06 against r²SCAN": {"on_each_member's_sign": {"agree": 9, "disagree": 0, "too_close_to_tell": 1}, "on_each_pair's_order": {"agree": 39, "disagree": 0, "too_close_to_tell": 6}, "mean_difference": 0.008, "mean_absolute_difference_as_percent_of_the_mean_size": 3.6, "mean_absolute_difference_in_changes_between_members_as_percent_of_their_mean_size": 4.6}, "PBEsol against r²SCAN": {"on_each_member's_sign": {"agree": 9, "disagree": 0, "too_close_to_tell": 1}, "on_each_pair's_order": {"agree": 39, "disagree": 0, "too_close_to_tell": 6}, "mean_difference": 0.036, "mean_absolute_difference_as_percent_of_the_mean_size": 9.6, "mean_absolute_difference_in_changes_between_members_as_percent_of_their_mean_size": 9.0}}}]}